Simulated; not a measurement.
{"material": "Fm-3m KBr(100) on Fm-3m MgO(100)", "family": "junctions of semiconductors and insulators", "design": {"substrate": "MgO", "film": "KBr", "fit": 1}, "method": "One abrupt interface between two stoichiometric slabs in vacuum, at 0 K, with the film strained to the substrate. Indices are on the axes of each space group's standard setting. Each crystal was relaxed beforehand in r²SCAN+rVV10 in VASP. The learned potential PET-MAD ranked its faces and endings, and with D3 chose the arrangement, and but for magnetic metals and some other magnets set the film's thinning and inner displacements and each slab's far face, which DFT holds as they are. r²SCAN+rVV10 in our DFT code (PAW, 480 eV, dipole correction) relaxed up to 6 Å on each side of the interface, and the same atoms of each slab alone, for up to three pairs of endings. The values are those of the pair with the highest work of separation less the cost of its two cuts, which is the potential's less what the bare slabs gain in DFT. Band edges are those of the unstrained bulk crystals in HSE06, plus any spin–orbit shift from r²SCAN in VASP, lined up by the atoms' potentials in each slab's middle, and followed to the interface along any field there.", "check_against_measurements": {"summary": "The valence offsets were compared with published measurements on 103 pairs, whatever face was measured, and the conduction offsets on 40, many of them derived from measured gaps. They were 0.91 and 0.93 eV off (root mean square). Half of the valence offsets were within 0.38 eV, but 19 missed by over 1 eV, and the worst by 3.9 eV. Sorted afterwards, those with a face that is said to be made neutral by a partly filled plane, or with a warning of a field, did no better than predicting no change, and those with a gap of over 6 eV were about 1.2 eV off. The work and the dipole are unchecked. About a fifth of the library was added after this comparison: most of its magnets, ordered alloys and semimetals, every crystal of over 24 atoms, and those with Pr, Nd or a noble gas.", "properties": {"valence offset": {"bar": "missed, with a mean error in a change of 0.92 eV, against a bar of 0.35 and 1.76 for predicting no change", "least_change_taken_as_resolved": "0.95 eV"}, "conduction offset": {"bar": "missed, with a mean error in a change of 0.70 eV, against a bar of 0.35 and 1.42 for predicting no change", "least_change_taken_as_resolved": "0.95 eV"}}}, "known_limit": "Our DFT code often warns that a k-mesh, which is shifted off Γ, lacks the crystal's symmetry. For 107 bulk crystals with that warning, the HSE06 gaps were within 0.1 eV of VASP's. Its effect on the slabs is untested.", "warnings": ["Nothing tests how far the two crystals would react in time, or whether this interface could be grown. Other faces, endings or oxygen contents can give very different values."], "substrate": {"formula": "MgO", "space_group": "Fm-3m", "lattice_lengths_A": [4.185, 4.185, 4.185], "face": "(100)", "cells_in_the_ending": 1, "outer_planes_before_relaxing": "MgO, MgO at 2.1 Å", "on_the_relaxed_bare_face": "each element's outermost atom lies at a depth of 0.0 Å for O and 0.0 Å for Mg", "hse06_gap_eV": 6.69, "r2scan_rvv10_gap_without_spin_orbit_coupling_eV": 5.78, "spin_orbit_coupling_included": false, "bare_ionisation_energy_eV": 6.3, "bare_electron_affinity_eV": -0.4}, "film": {"formula": "KBr", "space_group": "Fm-3m", "lattice_lengths_A": [6.545, 6.545, 6.545], "face": "(100)", "cells_in_the_ending": 1, "outer_planes_before_relaxing": "KBr, KBr at 3.3 Å", "on_the_relaxed_bare_face": "each element's outermost atom lies at a depth of 0.0 Å for Br and 0.0 Å for K", "note": "The lattice lengths are the unstrained crystal's, and the bare levels the strained film's.", "hse06_gap_eV": 5.52, "r2scan_rvv10_gap_without_spin_orbit_coupling_eV": 5.05, "spin_orbit_coupling_included": true, "bare_ionisation_energy_eV": 6.5, "bare_electron_affinity_eV": 0.98}, "fit": "2 cells of KBr(100) on 5 of MgO(100), with [010] along [01-3], in 43.8 Å² and 114 atoms; the film is strained by +1.1% and +1.1% in the plane and +0.0% along its normal", "values": {"valence_offset_eV": -0.23, "conduction_offset_eV": -1.41, "work_of_separation_J_per_m2": 0.27, "shortest_distance_across_A": 3.16, "interface_dipole_eV": -0.03, "alignment": "staggered (type II), with the lower conduction edge in KBr and the higher valence edge in MgO"}, "standard_errors": {}, "definitions": {"valence_offset_eV": "The film's valence edge less the substrate's.", "conduction_offset_eV": "The film's conduction edge less the substrate's.", "work_of_separation_J_per_m2": "The energy to part the interface into two relaxed slabs, with the film still strained.", "shortest_distance_across_A": "The shortest distance between an atom of the substrate and one of the film.", "interface_dipole_eV": "How far joining raises the film's levels against the substrate's, from where a common vacuum level puts them."}, "search": ["the learned potential PET-MAD, with D3's dispersion, relaxed 32 placings, and has a work of separation of 0.35 J/m² for this one", "MgO ends, before relaxing and in one cell of its face, in MgO, MgO at 2.1 Å", "KBr ends, before relaxing and in one cell of its face, in KBr, KBr at 3.3 Å"], "other_endings": [], "bonding": "shortest distance across 3.16 Å (K–O, the film's atom first); contacts within 1.17 times their covalent radii and 0.7 Å of both atoms' shortest: K–Mg 6.9 per nm² at 3.39–3.89 Å", "structure": {"cell_A": [[2.959, 5.918, 0.0], [-5.918, 2.959, 0.0], [0.0, 0.0, 50.4]], "symbols": "Mg O Mg O Mg O Mg O Mg O Mg O Mg O Mg O Mg O Mg O Mg O Mg O Mg O Mg O Mg O Mg O Mg O Mg O Mg O Mg O Mg O Mg O Mg O Mg O Mg O Mg O Mg O Mg O Mg O Mg O Mg O Mg O Mg O Mg O Mg O Mg O Mg O Mg O Mg O Mg O Mg O Mg O Mg O Mg O Mg O K Br K Br K Br K Br K Br K Br K Br K Br K Br K Br K Br K Br", "substrate_atoms": 90, "positions_from_the_learned_potential_A": [[-2.96, 2.96, 7.11], [-1.48, 4.44, 7.09], [-1.48, 4.44, 9.2], [-2.96, 2.96, 9.21], [-0.0, 5.92, 11.29], [-1.48, 4.44, 11.31], [-1.48, 4.44, 13.39], [-2.96, 5.92, 13.39], [-2.96, 2.96, 15.48], [-1.48, 4.44, 15.48], [-1.48, 4.44, 17.58], [-0.0, 2.96, 17.58], [-2.95, 2.96, 19.67], [-1.48, 4.44, 19.66], [-1.46, 4.44, 21.79], [-2.95, 2.96, 21.73], [-2.97, 2.94, 23.79], [-1.49, 4.42, 23.94], [-2.96, 5.92, 7.11], [-1.48, 7.4, 7.09], [-1.48, 7.4, 9.2], [-2.96, 5.92, 9.21], [-2.96, 2.96, 11.29], [-1.48, 7.4, 11.31], [-1.48, 7.4, 13.39], [-2.96, 8.88, 13.39], [-2.96, 5.92, 15.48], [-1.48, 7.4, 15.48], [-1.48, 7.4, 17.58], [-0.0, 5.92, 17.58], [-2.96, 5.92, 19.67], [-1.48, 7.4, 19.66], [-1.48, 7.39, 21.75], [-2.96, 5.92, 21.75], [-2.96, 5.92, 23.83], [-1.5, 7.41, 23.82], [2.96, 5.92, 7.11], [-4.44, 4.44, 7.09], [-4.44, 4.44, 9.2], [2.96, 5.92, 9.21], [-2.96, 5.92, 11.29], [-4.44, 4.44, 11.31], [-4.44, 4.44, 13.39], [0.0, 2.96, 13.39], [0.0, 0.0, 15.48], [-4.44, 4.44, 15.48], [-4.44, 4.44, 17.58], [-2.96, 2.96, 17.58], [2.96, 5.92, 19.67], [-4.44, 4.44, 19.66], [-4.44, 4.45, 21.75], [2.95, 5.92, 21.73], [-5.91, 2.98, 23.78], [-4.41, 4.42, 23.82], [-0.0, 2.96, 7.11], [1.48, 4.44, 7.09], [1.48, 4.44, 9.2], [-0.0, 2.96, 9.21], [2.96, 5.92, 11.29], [1.48, 4.44, 11.31], [1.48, 4.44, 13.39], [0.0, 5.92, 13.39], [0.0, 2.96, 15.48], [1.48, 4.44, 15.48], [1.48, 4.44, 17.58], [-2.96, 5.92, 17.58], [-0.0, 2.96, 19.68], [1.48, 4.44, 19.66], [1.47, 4.44, 21.79], [0.0, 2.97, 21.77], [0.02, 2.94, 23.97], [1.5, 4.46, 23.92], [-0.0, 5.92, 7.11], [-1.48, 1.48, 7.09], [-1.48, 1.48, 9.2], [-0.0, 5.92, 9.21], [-0.0, 2.96, 11.29], [-1.48, 1.48, 11.31], [-1.48, 1.48, 13.39], [-2.96, 2.96, 13.39], [0.0, 5.92, 15.48], [-1.48, 1.48, 15.48], [-1.48, 1.48, 17.58], [2.96, 5.92, 17.58], [0.0, 5.92, 19.68], [-1.48, 1.48, 19.66], [-1.48, 1.48, 21.77], [-0.0, 5.91, 21.77], [-0.01, 5.94, 23.96], [-1.47, 1.48, 23.87], [0.77, 2.32, 43.29], [2.25, 5.28, 43.31], [-2.18, 3.81, 40.04], [0.76, 2.32, 40.03], [0.77, 2.32, 36.76], [2.25, 5.28, 36.76], [-2.19, 3.8, 33.48], [0.77, 2.32, 33.48], [0.73, 2.32, 30.26], [2.29, 5.24, 30.17], [-2.23, 3.85, 26.99], [0.63, 2.37, 26.93], [-0.71, 6.76, 43.29], [-2.19, 3.8, 43.31], [2.26, 5.29, 40.04], [-0.72, 6.76, 40.03], [-0.71, 6.76, 36.76], [-2.19, 3.8, 36.76], [2.25, 5.28, 33.48], [-0.71, 6.76, 33.48], [-0.67, 6.72, 30.26], [-2.23, 3.8, 30.16], [2.34, 5.17, 27.01], [-0.53, 6.63, 26.93]], "relaxed_positions_A": [[-2.96, 2.96, 7.11], [-1.48, 4.44, 7.09], [-1.48, 4.44, 9.2], [-2.96, 2.96, 9.21], [-0.0, 5.92, 11.29], [-1.48, 4.44, 11.31], [-1.48, 4.44, 13.39], [-2.96, 5.92, 13.39], [-2.96, 2.96, 15.48], [-1.48, 4.44, 15.48], [-1.48, 4.44, 17.58], [0.0, 2.96, 17.58], [-2.96, 2.96, 19.67], [-1.48, 4.44, 19.68], [-1.47, 4.44, 21.79], [-2.95, 2.96, 21.76], [-2.97, 2.94, 23.81], [-1.49, 4.42, 23.98], [-2.96, 5.92, 7.11], [-1.48, 7.4, 7.09], [-1.48, 7.4, 9.2], [-2.96, 5.92, 9.21], [-2.96, 2.96, 11.29], [-1.48, 7.4, 11.31], [-1.48, 7.4, 13.39], [-2.96, 8.88, 13.39], [-2.96, 5.92, 15.48], [-1.48, 7.4, 15.48], [-1.48, 7.4, 17.58], [0.0, 5.92, 17.58], [-2.96, 5.92, 19.67], [-1.48, 7.4, 19.68], [-1.48, 7.39, 21.77], [-2.96, 5.92, 21.77], [-2.96, 5.92, 23.85], [-1.5, 7.41, 23.85], [2.96, 5.92, 7.11], [-4.44, 4.44, 7.09], [-4.44, 4.44, 9.2], [2.96, 5.92, 9.21], [-2.96, 5.92, 11.29], [-4.44, 4.44, 11.31], [-4.44, 4.44, 13.39], [0.0, 2.96, 13.39], [0.0, 0.0, 15.48], [-4.44, 4.44, 15.48], [-4.44, 4.44, 17.58], [-2.96, 2.96, 17.58], [2.96, 5.92, 19.67], [-4.44, 4.44, 19.68], [-4.44, 4.45, 21.77], [2.95, 5.92, 21.75], [-5.9, 2.98, 23.79], [-4.42, 4.42, 23.85], [-0.0, 2.96, 7.11], [1.48, 4.44, 7.09], [1.48, 4.44, 9.2], [-0.0, 2.96, 9.21], [2.96, 5.92, 11.29], [1.48, 4.44, 11.31], [1.48, 4.44, 13.39], [0.0, 5.92, 13.39], [0.0, 2.96, 15.48], [1.48, 4.44, 15.48], [1.48, 4.44, 17.58], [-2.96, 5.92, 17.58], [-0.0, 2.96, 19.68], [1.48, 4.44, 19.68], [1.47, 4.44, 21.79], [0.0, 2.97, 21.8], [0.02, 2.94, 23.94], [1.5, 4.46, 23.96], [-0.0, 5.92, 7.11], [-1.48, 1.48, 7.09], [-1.48, 1.48, 9.2], [-0.0, 5.92, 9.21], [-0.0, 2.96, 11.29], [-1.48, 1.48, 11.31], [-1.48, 1.48, 13.39], [-2.96, 2.96, 13.39], [0.0, 5.92, 15.48], [-1.48, 1.48, 15.48], [-1.48, 1.48, 17.58], [2.96, 5.92, 17.58], [0.0, 5.92, 19.68], [-1.48, 1.48, 19.68], [-1.48, 1.48, 21.78], [-0.0, 5.91, 21.8], [-0.02, 5.94, 23.94], [-1.48, 1.48, 23.9], [0.77, 2.3, 43.33], [2.25, 5.25, 43.35], [-2.18, 3.78, 40.08], [0.77, 2.3, 40.07], [0.77, 2.3, 36.8], [2.25, 5.26, 36.8], [-2.19, 3.78, 33.53], [0.77, 2.3, 33.53], [0.75, 2.3, 30.27], [2.27, 5.24, 30.27], [-2.17, 3.83, 27.0], [0.7, 2.31, 27.03], [-0.71, 6.73, 43.33], [-2.19, 3.77, 43.35], [2.26, 5.26, 40.08], [-0.71, 6.73, 40.07], [-0.71, 6.74, 36.8], [-2.19, 3.78, 36.8], [2.25, 5.26, 33.53], [-0.71, 6.74, 33.53], [-0.68, 6.73, 30.27], [-2.2, 3.79, 30.27], [2.25, 5.18, 27.01], [-0.63, 6.7, 27.03]], "largest_force_eV_per_A": 0.045}, "run_times": ["structure search with the learned potential PET-MAD and D3 (114 atoms): 128 s on 16 vCPUs (AMD EPYC).", "r²SCAN+rVV10 potentials and edges of a bulk crystal in our DFT code, 2 runs (2 atoms): 4 to 6 s each on 16 vCPUs (AMD EPYC, Intel Xeon).", "HSE06 band edges of a bulk crystal in our DFT code, 2 runs (2 atoms): 4 to 13 s each on 16 vCPUs (AMD EPYC, Intel Xeon).", "r²SCAN+rVV10 relaxation of a slab in our DFT code, 3 runs (24 to 114 atoms): 27 to 494 s each on 16 vCPUs (Intel Xeon).", "r²SCAN+rVV10 single point of a slab in our DFT code, 3 runs (24 to 114 atoms): 26 to 132 s each on 16 vCPUs (AMD EPYC, Intel Xeon)."]}